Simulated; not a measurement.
{"formula": "NH4CmP4O12", "space_group": "C2/c", "property": "magnetic ground state among collinear orders", "method": {"name": "r²SCAN", "program": "dft", "known_error": "On compounds of Ce, Yb and the actinides in our tests, it told rightly whether a magnet has a net moment or is an antiferromagnet in 29 of 41, and gave moments to 30 of 43 that have no magnetic order."}, "notes": ["The moments are spins alone, and a site's is that within a sphere whose radius is about 0.4 of its atom's shortest bond.", "The values with spin–orbit coupling rest on a further run, with no atom moved and the spins started along c. All the others leave it out.", "Nearly all the compounds of Cm from which the hull is built are copies of like elements' compounds, so a missing competing phase is likelier than usual.", "The gap in r²SCAN is typically 20 to 30% too narrow, by our tests.", "With spin–orbit coupling a gap in r²SCAN is usually too narrow, so it needn't be nearer the real one than the gap without."], "caution": "Some of these results are doubtful; see the notes after them.", "values": {"magnetic_order": "ferromagnetic", "kind_of_order_is_decided_in_this_method": false, "net_moment_μB_per_formula_unit": 7.0, "magnetisation_T": 0.33, "site_moments_μB": {"Cm": 6.51}, "with_spin_orbit": {"sizes_of_spin_moments_μB": {"Cm": 6.34}, "net_spin_moment_μB_per_formula_unit": 6.84}, "without_it_on_the_same_k_points": {"sizes_of_spin_moments_μB": {"Cm": 6.51}, "net_spin_moment_μB_per_formula_unit": 7.0}, "list_of_orders": [{"order": "spins opposed in none of the Cm–Cm pairs at 6.10 Å and all at 6.32 Å", "energy_meV_per_magnetic_atom": -0.1}, {"order": "spins opposed in half of the Cm–Cm pairs at 6.10 Å and all at 6.32 Å", "energy_meV_per_magnetic_atom": -0.1}, {"order": "spins opposed in all of the Cm–Cm pairs at 6.10 Å and all at 6.32 Å", "energy_meV_per_magnetic_atom": -0.1}, {"order": "spins opposed in all of the Cm–Cm pairs at 6.10 Å and half at 6.32 Å", "energy_meV_per_magnetic_atom": -0.1}, {"order": "parallel spins", "energy_meV_per_magnetic_atom": 0}]}, "structure": {"cell": {"a": 7.9, "b": 12.558, "c": 10.599, "beta": 110}, "sites": [["N", "4e", 0, 0.1798, 0.25], ["H", "8f", 0.0594, 0.1305, 0.331], ["H", "8f", 0.0963, 0.2262, 0.2321], ["Cm", "4e", 0, 0.8798, 0.25], ["P", "8f", 0.0401, 0.3301, 0.999], ["P", "8f", 0.2158, 0.4788, 0.4374], ["O", "8f", 0.0573, 0.2455, 0.5971], ["O", "8f", 0.07, 0.4275, 0.9126], ["O", "8f", 0.0968, 0.3752, 0.4317], ["O", "8f", 0.149, 0.01, 0.4245], ["O", "8f", 0.2069, 0.3013, 0.1123], ["O", "8f", 0.2238, 0.0262, 0.6801]], "relaxed_in": "r²SCAN", "starting_structure": "a guess, made by putting other elements into another crystal's structure, with its cell estimated from like compounds, by learned potentials and a fit to DFT's volumes"}, "ground_state": {"method": "r²SCAN", "program": "dft", "energy_above_hull_meV_per_atom": 0}, "notes_on_the_results": {"notes": ["By their coarse meshes of k-points, the list's energies can be several meV off.", "The lowest orders that were compared lie within 1 meV per magnetic atom of each other, so in this method the crystal would order only below about 10 K, if at all, unless other pairs of spins couple more strongly.", "The magnetic order is undecided, since the lowest states are too close to rank with confidence. One of them has opposed spins and no net moment, and the values are for another.", "No state is clearly lower than this one, of those found from ten collinear starts. The list's distances and energies, per Cm, are from rougher runs with fewer k-points, on the structure relaxed from parallel spins. With the two compared states relaxed and with the full k-points, the lowest of them lies 0.1 meV per Cm below this state, which is too little to count. The gap depends on the order: in r²SCAN and on the same k-points, another state, with opposed spins and no net moment, has a gap that is 0.06 eV wider. The list leaves out further states, from 0.0 up."]}}